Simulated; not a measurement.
{"formula": "Ca8Bi3Sb3", "space_group": "C2", "property": "Bader charges", "method": {"name": "r²SCAN+rVV10, with Bader's analysis of the density", "program": "our DFT code", "known_error": "In our tests on over 100 crystals, our DFT code's and VASP's mean charges of an element differed by 0.01 e in the median, and by about 0.3 e at most, in perchlorates, where our DFT code's match a calculation with all the electrons."}, "notes": ["A Bader charge is not an oxidation state: in a salt it's usually smaller, and in an alloy it also counts how the atoms share the space.", "Our own script averages the atoms' charges, and gives any maximum of the density on a bond between two like atoms of a non-metal or metalloid to those atoms.", "Electrons between the atoms, as in an electride, count as an atom's unless the density has a maximum there.", "The values leave out spin–orbit coupling."], "caution": "The crystal's structure or ground state is in some doubt; see the notes after the results.", "values": {"mean_charges_e": {"Ca": 1.37, "Bi": -1.75, "Sb": -1.91}, "mean_basin_volumes_Å3": {"Ca": 15.5, "Bi": 51.5, "Sb": 50.4}}, "structure": {"cell": {"a": 13.419, "b": 9.494, "c": 9.485, "beta": 134.61}, "sites": [["Ca", "4c", 0.0762, 0, 0.2574], ["Ca", "4c", 0.0777, 0.6471, 0.4029], ["Ca", "4c", 0.1699, 0.2442, 0.7416], ["Ca", "4c", 0.177, 0.3925, 0.1054], ["Bi", "2a", 0, 0.7001, 0], ["Bi", "4c", 0.249, 0.5681, 0.8769], ["Sb", "2b", 0, 0.9428, 0.5], ["Sb", "4c", 0.1241, 0.3235, 0.3746]], "relaxed_in": "r²SCAN+rVV10", "starting_structure": "a guess, made by putting other elements into another crystal's structure, and relaxing or resizing it with learned potentials"}, "ground_state": {"method": "r²SCAN+rVV10", "program": "our DFT code", "energy_above_hull_meV_per_atom": 15, "magnetic_order": "none"}, "notes_on_the_results": {"notes": ["The remaining notes are on the crystal's structure and ground state.", "Spin–orbit coupling takes the ground state's density of states at the Fermi level from 0.66 to 0.43 per eV per atom. So large a change may come from a sharp peak, and is then unreliable."]}, "run_times": {"this_property": ["Our DFT code, r²SCAN+rVV10 single point with Bader charges (14 atoms, 6×6×6 k-mesh): 38 s on 16 vCPUs (AMD EPYC)."]}}